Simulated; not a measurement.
{"material": "P-3m1 Ag₂F(01-11) on P-1 Te₃SeO₈(001)", "family": "metals on semiconductors and insulators", "design": {"substrate": "Te3SeO8", "film": "Ag2F", "fit": 1}, "method": "One abrupt interface between two stoichiometric slabs in vacuum, at 0 K, with the film strained to the substrate. Indices are on the axes of each space group's standard setting. Each crystal was relaxed beforehand in r²SCAN+rVV10 in VASP. The learned potential PET-MAD ranked its faces and endings, and with D3 chose the arrangement, and but for magnetic metals and some other magnets set the film's thinning and inner displacements and each slab's far face, which DFT holds as they are. r²SCAN+rVV10 in our DFT code (PAW, 480 eV, dipole correction) relaxed up to 6 Å on each side of the interface, and the same atoms of each slab alone, for up to three pairs of endings. The values are those of the pair with the highest work of separation less the cost of its two cuts, which is the potential's less what the bare slabs gain in DFT. Band edges are those of the unstrained bulk crystals in HSE06, plus any spin–orbit shift from r²SCAN in VASP, lined up by the atoms' potentials in each slab's middle, and followed to the interface along any field there.", "check_against_measurements": {"summary": "The barriers were compared with published measurements on 249 pairs, whatever face was measured and with a pair's two barriers related by its measured gap, and were 0.45 eV off for electrons and 0.53 for holes (root mean square), with the largest misses on wide gaps. Their differences between two substrates under one metal beat predicting none, though for electrons only narrowly without the gaps of over 5 eV, but those between two metals on one substrate didn't: they were 0.44 eV off against 0.38, though 70% of those measured at 0.2 eV or more had the right sign. The works were compared with those of 62 pairs, mostly from liquid drops on ceramics or glass and then raised by 28% (the median by which the solid metals' calculated surface energies exceed their liquids' measured surface tensions), and were 0.76 J/m² too high on average, most of all on nitrides, SiC and diamond, and their differences were worse than predicting none (1.04 against 0.54 J/m²). The dipole is unchecked. Where two metals' barriers were calculated to differ by 0.65 eV or more, the measured difference was typically a third of that, so a ranking of metals is the calculation's, and may not hold in real contacts. The 25 electron barriers that were calculated at 0.6 eV or less, with 1.5 eV or more for holes, were 0.5 eV too low on average. About a fifth of the library was added after this comparison: most of its magnets, ordered alloys and semimetals, every crystal of over 24 atoms, and those with Pr, Nd or a noble gas. Eleven electron barriers with those metals, seven of them Cr's, were then 0.77 eV off, or 0.43 without Cr on BN, which was 2.2 eV too low. Three more were stopped unfinished.", "properties": {"electron barrier": {"bar": "missed, with an error in a change of substrate of 0.63 eV, against a bar of 0.40 and 1.31 for predicting no change", "least_change_taken_as_resolved": "0.65 eV"}, "hole barrier": {"bar": "missed, with an error in a change of substrate of 0.80 eV, against a bar of 0.40 and 1.71 for predicting no change", "least_change_taken_as_resolved": "0.8 eV"}}, "failed": {"a barrier's change between two metals on one substrate": "an error of 0.44 eV, against a bar of 0.40 and 0.38 for predicting no change", "work of separation": "an error in a change of 1.04 J/m², against a bar of 0.45 and 0.54 for predicting no change"}}, "known_limit": "Against measurements of liquid metals on crystals with a gap, this method's works of separation did worse than predicting no change. They are those of ideal, clean faces, and can be many times the measured ones, above all on diamond, SiC and nitrides.", "warnings": ["Nothing tests how far the two crystals would react in time, or whether this interface could be grown. Other faces, endings or oxygen contents can give very different values."], "substrate": {"formula": "Te3SeO8", "space_group": "P-1", "lattice_lengths_A": [4.82, 6.884, 11.48], "face": "(001)", "cells_in_the_ending": 1, "outer_planes_before_relaxing": "SeO, O at 0.8 Å, TeO₂ at 1.5 Å, TeO₂ at 2.8 Å", "on_the_relaxed_bare_face": "each element's outermost atom lies at a depth of 0.0 Å for O, 0.2 Å for Se and 1.3 Å for Te", "hse06_gap_eV": 3.92, "r2scan_rvv10_gap_without_spin_orbit_coupling_eV": 3.23, "spin_orbit_coupling_included": true, "bare_ionisation_energy_eV": 6.85, "bare_electron_affinity_eV": 2.93}, "film": {"formula": "Ag2F", "space_group": "P-3m1", "lattice_lengths_A": [2.97, 2.97, 5.714], "face": "(01-11)", "cells_in_the_ending": 1, "outer_planes_before_relaxing": "Ag₂F, Ag₂F at 2.4 Å", "on_the_relaxed_bare_face": "each element's outermost atom lies at a depth of 0.0 Å for F and 0.1 Å for Ag", "note": "The lattice lengths are the unstrained crystal's, and the bare levels the strained film's.", "bare_work_function_eV": 4.71}, "fit": "5 cells of Ag₂F(01-11) on 3 of Te₃SeO₈(001), with [5-4-13] along [110], in 93.4 Å² and 219 atoms; the film is strained by +3.1% and −2.6% in the plane and −0.7% along its normal", "values": {"electron_barrier_eV": 1.2, "hole_barrier_eV": 2.72, "work_of_separation_J_per_m2": 0.46, "shortest_distance_across_A": 2.45, "interface_dipole_eV": 0.57}, "standard_errors": {}, "definitions": {"electron_barrier_eV": "The substrate's conduction edge less the Fermi level.", "hole_barrier_eV": "The Fermi level less the substrate's valence edge.", "work_of_separation_J_per_m2": "The energy to part the interface into two relaxed slabs, with the film still strained.", "shortest_distance_across_A": "The shortest distance between an atom of the substrate and one of the film.", "interface_dipole_eV": "How far joining raises the film's levels against the substrate's, from where a common vacuum level puts them."}, "search": ["the learned potential PET-MAD, with D3's dispersion, relaxed 32 placings, and has a work of separation of 0.56 J/m² for this one", "Te₃SeO₈ ends, before relaxing and in one cell of its face, in SeO, O at 0.8 Å, TeO₂ at 1.5 Å, TeO₂ at 2.8 Å", "Ag₂F ends, before relaxing and in one cell of its face, in Ag₂F, Ag₂F at 2.4 Å"], "other_endings": [], "bonding": "shortest distance across 2.45 Å (Ag–O, the film's atom first); contacts within 1.17 times their covalent radii and 0.7 Å of both atoms' shortest: Ag–O 1.1 per nm² at 2.45 Å, Ag–Se 1.1 per nm² at 3.08 Å", "structure": {"cell_A": [[7.194, 6.462, 0.0], [-7.265, 6.462, 0.0], [0.0, 0.0, 46.08]], "symbols": "O Se O Te O O Te O O Te O O O O Te O O Te O O Te O Se O O Se O Te O O Te O O Te O O O O Te O O Te O O Te O Se O O Se O Te O O Te O O Te O O O O Te O O Te O O Te O Se O O Se O Te O O Te O O Te O O O O Te O O Te O O Te O Se O O Se O Te O O Te O O Te O O O O Te O O Te O O Te O Se O O Se O Te O O Te O O Te O O O O Te O O Te O O Te O Se O Ag F Ag Ag F Ag Ag F Ag Ag F Ag Ag F Ag Ag F Ag Ag F Ag Ag F Ag Ag F Ag Ag F Ag Ag F Ag Ag F Ag Ag F Ag Ag F Ag Ag F Ag Ag F Ag Ag F Ag Ag F Ag Ag F Ag Ag F Ag Ag F Ag Ag F Ag Ag F Ag Ag F Ag Ag F Ag", "substrate_atoms": 144, "positions_from_the_learned_potential_A": [[-0.65, 7.45, 6.86], [0.59, 8.59, 7.13], [-0.3, 9.96, 7.69], [-6.5, 6.08, 8.22], [-4.91, 5.04, 8.26], [1.36, 8.03, 8.53], [-3.92, 3.76, 9.51], [-1.16, 7.27, 9.65], [-0.26, 11.63, 9.77], [0.38, 7.46, 10.86], [-0.11, 9.31, 10.91], [-4.78, 4.71, 11.08], [-0.75, 6.94, 12.33], [1.79, 8.77, 12.46], [1.29, 10.6, 12.53], [1.91, 6.48, 13.62], [-4.37, 4.36, 13.72], [-1.63, 7.85, 13.89], [0.31, 10.02, 14.85], [-0.63, 6.55, 15.1], [-3.85, 5.53, 15.15], [1.95, 8.09, 15.73], [1.05, 9.47, 16.28], [2.3, 10.62, 16.53], [-2.83, 5.75, 18.03], [-1.58, 6.9, 18.28], [2.34, 8.28, 18.83], [-3.87, 4.38, 19.41], [0.1, 9.82, 19.46], [-5.66, 6.35, 19.71], [1.1, 8.52, 20.67], [-3.35, 5.55, 20.84], [2.38, 9.89, 20.94], [0.56, 12.23, 22.02], [2.5, 7.6, 22.1], [0.22, 9.43, 22.23], [-2.92, 5.26, 23.56], [-0.26, 6.98, 23.48], [-0.85, 8.8, 23.68], [-5.26, 4.81, 24.73], [0.75, 9.02, 24.8], [-3.91, 6.12, 24.99], [3.23, 7.43, 25.49], [-0.54, 11.11, 26.26], [1.12, 10.22, 26.27], [-5.21, 6.06, 27.33], [-1.16, 7.66, 27.43], [0.32, 8.59, 27.45], [-5.47, 7.45, 6.86], [-4.23, 8.59, 7.13], [2.15, 3.5, 7.69], [3.14, 6.08, 8.22], [4.73, 5.04, 8.26], [-3.46, 8.03, 8.53], [-1.54, 10.22, 9.51], [-5.98, 7.27, 9.65], [2.18, 5.16, 9.77], [-4.44, 7.46, 10.86], [2.34, 2.85, 10.91], [4.86, 4.71, 11.08], [-5.57, 6.94, 12.33], [-3.03, 8.77, 12.46], [3.73, 4.14, 12.53], [-2.91, 6.48, 13.62], [-2.0, 10.82, 13.72], [0.82, 1.39, 13.89], [2.76, 3.56, 14.85], [-5.45, 6.55, 15.1], [5.79, 5.53, 15.15], [-2.87, 8.09, 15.73], [-3.77, 9.47, 16.28], [-2.52, 10.62, 16.53], [-0.45, 12.21, 18.03], [-6.4, 6.9, 18.28], [-2.48, 8.28, 18.83], [-1.5, 10.84, 19.41], [2.55, 3.36, 19.46], [3.98, 6.35, 19.71], [-3.72, 8.52, 20.67], [-0.98, 12.02, 20.84], [-2.44, 9.89, 20.94], [3.01, 5.77, 22.02], [-2.32, 7.6, 22.1], [2.67, 2.97, 22.23], [-0.56, 11.71, 23.56], [-5.02, 7.01, 23.38], [1.55, 2.32, 23.64], [4.41, 4.7, 24.79], [-4.15, 9.0, 24.83], [5.72, 6.06, 25.02], [-1.66, 7.85, 25.81], [1.9, 4.69, 26.28], [3.52, 3.7, 26.31], [4.37, 6.03, 27.37], [1.14, 1.04, 27.31], [2.41, 2.21, 27.51], [4.17, 7.45, 6.86], [-1.79, 2.13, 7.13], [-2.67, 3.5, 7.69], [-1.68, 6.08, 8.22], [-0.09, 5.04, 8.26], [-1.02, 1.57, 8.53], [0.9, 3.76, 9.51], [3.66, 7.27, 9.65], [-2.64, 5.16, 9.77], [5.2, 7.46, 10.86], [-2.48, 2.85, 10.91], [0.04, 4.71, 11.08], [4.07, 6.94, 12.33], [-0.58, 2.31, 12.46], [-1.09, 4.14, 12.53], [6.73, 6.48, 13.62], [0.45, 4.36, 13.72], [3.19, 7.85, 13.89], [-2.06, 3.56, 14.85], [4.19, 6.55, 15.1], [0.97, 5.53, 15.15], [-0.43, 1.63, 15.73], [-1.32, 3.0, 16.28], [-0.07, 4.16, 16.53], [1.99, 5.75, 18.03], [3.24, 6.9, 18.28], [-0.03, 1.82, 18.83], [0.95, 4.38, 19.41], [-2.27, 3.36, 19.46], [-0.84, 6.35, 19.71], [-1.28, 2.06, 20.67], [1.47, 5.55, 20.84], [0.01, 3.43, 20.94], [-1.81, 5.77, 22.02], [0.12, 1.14, 22.1], [-2.15, 2.97, 22.23], [1.87, 5.27, 23.57], [4.66, 6.98, 23.35], [3.94, 8.74, 23.64], [-0.42, 4.7, 24.87], [-1.7, 2.5, 24.87], [0.91, 6.05, 25.07], [0.83, 1.15, 25.62], [-3.0, 4.69, 26.21], [-1.41, 3.71, 26.33], [-0.54, 6.07, 27.42], [3.37, 7.41, 27.21], [4.47, 8.71, 27.49], [-3.05, 7.41, 39.12], [-4.49, 5.42, 39.22], [-3.03, 3.43, 39.02], [-4.49, 6.3, 36.81], [-3.04, 4.35, 36.7], [2.72, 8.79, 36.69], [-3.05, 5.14, 34.45], [2.71, 9.62, 34.42], [4.17, 7.64, 34.38], [2.69, 10.43, 32.05], [4.17, 8.42, 32.15], [-3.07, 6.43, 31.99], [-3.04, 2.89, 29.81], [5.72, 7.31, 29.81], [-4.53, 5.3, 29.56], [-5.94, 7.41, 39.12], [-0.19, 11.88, 39.22], [1.28, 9.89, 39.02], [-0.19, 12.76, 36.81], [1.26, 10.81, 36.7], [-0.17, 8.79, 36.69], [1.26, 11.6, 34.45], [-0.18, 9.62, 34.42], [1.27, 7.64, 34.38], [-0.19, 10.42, 32.15], [1.29, 8.44, 32.17], [-5.94, 6.45, 32.02], [1.23, 9.33, 29.79], [2.74, 7.33, 29.79], [-0.22, 11.76, 29.73], [-0.16, 7.41, 39.12], [-1.6, 5.42, 39.22], [-0.13, 3.43, 39.02], [-1.6, 6.3, 36.81], [-0.15, 4.35, 36.7], [-1.58, 2.33, 36.69], [-0.15, 5.14, 34.45], [-1.59, 3.16, 34.42], [-0.14, 1.18, 34.38], [-1.62, 3.96, 32.14], [-0.12, 1.98, 32.19], [-0.17, 6.44, 32.04], [-0.18, 2.85, 29.88], [-5.94, 7.37, 29.85], [-1.59, 5.28, 29.68], [5.63, 7.41, 39.12], [4.18, 5.42, 39.22], [-1.62, 9.89, 39.02], [4.18, 6.3, 36.81], [-1.63, 10.81, 36.7], [-3.06, 8.79, 36.69], [5.63, 5.14, 34.45], [-3.07, 9.62, 34.42], [-1.62, 7.64, 34.38], [4.16, 3.99, 32.12], [-1.64, 8.42, 32.19], [5.61, 6.45, 32.02], [-1.69, 9.31, 29.91], [-0.17, 7.37, 29.9], [4.21, 5.3, 29.64], [2.74, 7.41, 39.12], [1.29, 5.42, 39.22], [2.76, 3.43, 39.02], [1.29, 6.3, 36.81], [2.74, 4.35, 36.7], [1.31, 2.33, 36.69], [2.74, 5.14, 34.45], [1.3, 3.16, 34.42], [-4.51, 7.64, 34.38], [1.29, 3.98, 32.11], [-4.49, 8.43, 32.15], [2.72, 6.45, 32.0], [2.74, 2.89, 29.82], [-3.04, 7.23, 29.75], [1.25, 5.33, 29.62]], "relaxed_positions_A": [[-0.65, 7.45, 6.86], [0.59, 8.59, 7.13], [-0.3, 9.96, 7.69], [-6.5, 6.08, 8.22], [-4.91, 5.04, 8.26], [1.36, 8.03, 8.53], [-3.92, 3.76, 9.51], [-1.16, 7.27, 9.65], [-0.26, 11.63, 9.77], [0.38, 7.46, 10.86], [-0.11, 9.31, 10.91], [-4.78, 4.71, 11.08], [-0.75, 6.94, 12.33], [1.79, 8.77, 12.46], [1.29, 10.6, 12.53], [1.91, 6.48, 13.62], [-4.37, 4.36, 13.72], [-1.63, 7.85, 13.89], [0.31, 10.02, 14.85], [-0.63, 6.55, 15.1], [-3.85, 5.53, 15.15], [1.95, 8.09, 15.73], [1.05, 9.47, 16.28], [2.3, 10.62, 16.53], [-2.83, 5.75, 18.03], [-1.58, 6.9, 18.28], [2.34, 8.28, 18.83], [-3.87, 4.38, 19.41], [0.1, 9.82, 19.46], [-5.66, 6.35, 19.71], [1.1, 8.52, 20.67], [-3.35, 5.55, 20.84], [2.38, 9.89, 20.94], [0.56, 12.23, 22.02], [2.5, 7.6, 22.1], [0.22, 9.43, 22.23], [-2.92, 5.24, 23.51], [-0.38, 7.01, 23.56], [-0.9, 8.84, 23.67], [-5.16, 4.77, 24.73], [0.67, 9.07, 24.81], [-3.84, 6.1, 25.02], [3.03, 7.96, 25.69], [-0.44, 11.24, 26.28], [1.15, 10.22, 26.27], [-5.08, 6.24, 27.04], [-1.11, 7.71, 27.42], [0.28, 8.76, 27.52], [-5.47, 7.45, 6.86], [-4.23, 8.59, 7.13], [2.15, 3.5, 7.69], [3.14, 6.08, 8.22], [4.73, 5.04, 8.26], [-3.46, 8.03, 8.53], [-1.54, 10.22, 9.51], [-5.98, 7.27, 9.65], [2.18, 5.16, 9.77], [-4.44, 7.46, 10.86], [2.34, 2.85, 10.91], [4.86, 4.71, 11.08], [-5.57, 6.94, 12.33], [-3.03, 8.77, 12.46], [3.73, 4.14, 12.53], [-2.91, 6.48, 13.62], [-2.0, 10.82, 13.72], [0.82, 1.39, 13.89], [2.76, 3.56, 14.85], [-5.45, 6.55, 15.1], [5.79, 5.53, 15.15], [-2.87, 8.09, 15.73], [-3.77, 9.47, 16.28], [-2.52, 10.62, 16.53], [-0.45, 12.21, 18.03], [-6.4, 6.9, 18.28], [-2.48, 8.28, 18.83], [-1.5, 10.84, 19.41], [2.55, 3.36, 19.46], [3.98, 6.35, 19.71], [-3.72, 8.52, 20.67], [-0.98, 12.02, 20.84], [-2.44, 9.89, 20.94], [3.01, 5.77, 22.02], [-2.32, 7.6, 22.1], [2.67, 2.97, 22.23], [-0.55, 11.69, 23.52], [-5.13, 7.02, 23.49], [1.54, 2.37, 23.66], [4.5, 4.69, 24.8], [-4.17, 9.04, 24.85], [5.79, 6.06, 25.05], [-1.82, 8.22, 25.95], [1.98, 4.79, 26.27], [3.55, 3.72, 26.32], [4.55, 6.22, 27.05], [1.2, 1.15, 27.33], [2.43, 2.35, 27.58], [4.17, 7.45, 6.86], [-1.79, 2.13, 7.13], [-2.67, 3.5, 7.69], [-1.68, 6.08, 8.22], [-0.09, 5.04, 8.26], [-1.02, 1.57, 8.53], [0.9, 3.76, 9.51], [3.66, 7.27, 9.65], [-2.64, 5.16, 9.77], [5.2, 7.46, 10.86], [-2.48, 2.85, 10.91], [0.04, 4.71, 11.08], [4.07, 6.94, 12.33], [-0.58, 2.31, 12.46], [-1.09, 4.14, 12.53], [6.73, 6.48, 13.62], [0.45, 4.36, 13.72], [3.19, 7.85, 13.89], [-2.06, 3.56, 14.85], [4.19, 6.55, 15.1], [0.97, 5.53, 15.15], [-0.43, 1.63, 15.73], [-1.32, 3.0, 16.28], [-0.07, 4.16, 16.53], [1.99, 5.75, 18.03], [3.24, 6.9, 18.28], [-0.03, 1.82, 18.83], [0.95, 4.38, 19.41], [-2.27, 3.36, 19.46], [-0.84, 6.35, 19.71], [-1.28, 2.06, 20.67], [1.47, 5.55, 20.84], [0.01, 3.43, 20.94], [-1.81, 5.77, 22.02], [0.12, 1.14, 22.1], [-2.15, 2.97, 22.23], [1.89, 5.25, 23.52], [4.51, 6.99, 23.46], [3.91, 8.8, 23.65], [-0.32, 4.68, 24.8], [-1.72, 2.55, 24.84], [0.95, 6.07, 25.07], [0.64, 1.58, 25.77], [-2.88, 4.75, 26.22], [-1.3, 3.72, 26.29], [-0.36, 6.23, 27.0], [3.55, 7.59, 27.27], [4.72, 8.82, 27.55], [-2.97, 7.35, 39.21], [-4.42, 5.36, 39.31], [-2.95, 3.37, 39.11], [-4.41, 6.24, 36.9], [-2.97, 4.29, 36.8], [2.8, 8.73, 36.79], [-2.97, 5.08, 34.54], [2.79, 9.56, 34.51], [4.24, 7.59, 34.47], [2.77, 10.45, 32.17], [4.25, 8.4, 32.22], [-2.99, 6.43, 32.11], [-2.95, 2.91, 29.94], [5.76, 7.29, 29.82], [-4.43, 5.32, 29.7], [-5.86, 7.35, 39.21], [-0.11, 11.82, 39.31], [1.35, 9.83, 39.11], [-0.11, 12.7, 36.9], [1.34, 10.75, 36.8], [-0.09, 8.73, 36.79], [1.33, 11.54, 34.54], [-0.1, 9.56, 34.51], [1.35, 7.59, 34.47], [-0.11, 10.44, 32.25], [1.33, 8.43, 32.22], [-5.87, 6.43, 32.13], [1.35, 9.32, 29.88], [2.81, 7.31, 29.88], [-0.11, 11.75, 29.82], [-0.08, 7.35, 39.21], [-1.52, 5.36, 39.31], [-0.06, 3.37, 39.11], [-1.52, 6.24, 36.9], [-0.07, 4.29, 36.8], [-1.5, 2.27, 36.79], [-0.08, 5.08, 34.54], [-1.51, 3.1, 34.51], [-0.06, 1.12, 34.47], [-1.54, 3.98, 32.25], [-0.06, 1.97, 32.24], [-0.09, 6.43, 32.14], [-0.09, 2.84, 29.97], [-5.84, 7.35, 29.86], [-1.51, 5.3, 29.82], [5.71, 7.35, 39.21], [4.26, 5.36, 39.31], [-1.54, 9.83, 39.11], [4.26, 6.24, 36.9], [-1.56, 10.75, 36.8], [-2.98, 8.73, 36.79], [5.71, 5.08, 34.54], [-3.0, 9.56, 34.51], [-1.54, 7.59, 34.47], [4.24, 4.0, 32.22], [-1.55, 8.41, 32.24], [5.7, 6.44, 32.12], [-1.59, 9.32, 30.01], [-0.1, 7.32, 29.83], [4.3, 5.31, 29.74], [2.81, 7.35, 39.21], [1.37, 5.36, 39.31], [2.83, 3.37, 39.11], [1.37, 6.24, 36.9], [2.82, 4.29, 36.8], [1.39, 2.27, 36.79], [2.81, 5.08, 34.54], [1.38, 3.1, 34.51], [-4.43, 7.59, 34.47], [1.37, 3.98, 32.23], [-4.44, 8.41, 32.22], [2.79, 6.44, 32.13], [2.85, 2.91, 29.92], [-2.97, 7.27, 29.79], [1.35, 5.31, 29.78]], "largest_force_eV_per_A": 0.058}, "run_times": ["structure search with the learned potential PET-MAD and D3 (219 atoms): 575 s on 16 vCPUs (Intel Xeon).", "r²SCAN+rVV10 potentials and edges of a bulk crystal in our DFT code (24 atoms): 10 s on 16 vCPUs (AMD EPYC).", "HSE06 band edges of a bulk crystal in our DFT code (24 atoms): 25 s on 16 vCPUs (AMD EPYC).", "r²SCAN+rVV10 relaxation of a slab in our DFT code, 3 runs (75 to 219 atoms): 63 to 3,216 s each on 16 vCPUs (Intel Xeon).", "r²SCAN+rVV10 single point of a slab in our DFT code (219 atoms): 442 s on 60 vCPUs (AMD EPYC).", "r²SCAN+rVV10 single point of a slab in our DFT code, 2 runs (75 to 144 atoms): 181 to 225 s each on 16 vCPUs (Intel Xeon)."]}